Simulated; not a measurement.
{"formula": "NiHf4S8", "space_group": "C2/m", "property": "magnetic ground state among collinear orders", "method": {"name": "r²SCAN", "program": "dft", "known_error": "On metals of V to Ni other than oxides and halides in our tests, it told rightly whether a magnet has a net moment or is an antiferromagnet in 82 of 96, made strong magnets' net moments 14% too large on average, and gave moments to 13 of 22 that have no magnetic order. Its competing phases and elements may have used any of our builds. Put on one zero, their energies agreed within 0.13 meV per atom in nine of ten, but about one magnetic run in fifty ended in another state."}, "notes": ["The moments are spins alone, and a site's is that within a sphere whose radius is about 0.4 of its atom's shortest bond.", "The values with spin–orbit coupling rest on a further run, with no atom moved and the spins started along c. All the others leave it out.", "Plain r²SCAN's moments in the antiferromagnetic metals that we tested were about right where the measured ones are large, but 1 to 2 μB too high where those are about 2 μB or less. Plain r²SCAN also gives moments, small or large, to many metals that have no magnetic order.", "Without a U, r²SCAN can turn an insulating sulfide or selenide with moments into a metal, as r²SCAN did GaV₄S₈ in our tests, though most such metals had no gap in HSE06 either."], "caution": "Some of these results are doubtful; see the notes after them.", "structure": {"cell": {"a": 11.587, "b": 7.204, "c": 8.461, "beta": 132.75}, "sites": [["Ni", "2a", 0, 0, 0], ["Hf", "4h", 0, 0.2525, 0.5], ["Hf", "4i", 0.2605, 0, 0.0014], ["S", "4i", 0.0361, 0, 0.3235], ["S", "4i", 0.4533, 0, 0.6636], ["S", "8j", 0.2045, 0.2417, 0.1659]], "relaxed_in": "r²SCAN", "starting_structure": "a guess, made by putting other elements into another crystal's structure, and relaxing or resizing it with learned potentials"}, "values": {"magnetic_order": "antiferromagnetic", "kind_of_order_is_decided_in_this_method": true, "net_moment_μB_per_formula_unit": 0.0, "site_moments_μB": {"Ni": [0.71, -0.71]}, "with_spin_orbit": {"sizes_of_spin_moments_μB": {"Ni": 0.71}}, "without_it_on_the_same_k_points": {"sizes_of_spin_moments_μB": {"Ni": 0.71}}, "list_of_orders": [{"order": "the ground state's order (spins opposed in all of the Ni–Ni pairs at 6.82 Å, all at 7.18 Å and none at 7.20 Å)", "energy_meV_per_magnetic_atom": -7.6}, {"order": "parallel spins", "energy_meV_per_magnetic_atom": 0}, {"order": "spins opposed in 3/4 of the Ni–Ni pairs at 6.82 Å, 3/4 at 7.18 Å and half at 7.20 Å", "energy_meV_per_magnetic_atom": 3.1}, {"order": "spins opposed in none of the Ni–Ni pairs at 6.82 Å, all at 7.18 Å and none at 7.20 Å", "energy_meV_per_magnetic_atom": 9.9}]}, "ground_state": {"method": "r²SCAN", "program": "dft", "energy_above_hull_meV_per_atom": 62}, "notes_on_the_results": {"notes": ["By their coarse meshes of k-points, the list's energies can be several meV off.", "Spins are opposed in all of the Ni–Ni pairs at 6.82 Å and in all at 7.18 Å. The spins form alternating (100) layers, 4.3 Å apart. With its spins parallel, the net moment is 0.37 μB per formula unit, which counts the spin outside the spheres too.", "This is the lowest state found from seven collinear starts. The list's distances and energies, per Ni, are from rougher runs with fewer k-points, on the structure relaxed from parallel spins. With the full k-points, and relaxed only where that promised a gain, this state lies 8.5 meV per Ni below parallel spins. Relaxing this order promised next to no gain, so its structure is the one to which the parallel start relaxed. The list leaves out further states, from +12.7 up."]}}